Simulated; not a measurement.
{"material": "F-43m AlAs(100) on I-42m Cu₂CdSnTe₄(001)", "family": "junctions of semiconductors and insulators", "design": {"substrate": "Cu2CdSnTe4", "film": "AlAs", "fit": 1}, "method": "One abrupt interface between two stoichiometric slabs in vacuum, at 0 K, with the film strained to the substrate. Indices are on the axes of each space group's standard setting. Each crystal was relaxed beforehand in r²SCAN+rVV10 in VASP. The learned potential PET-MAD ranked its faces and endings, and with D3 chose the arrangement, and but for magnetic metals and some other magnets set the film's thinning and inner displacements and each slab's far face, which DFT holds as they are. r²SCAN+rVV10 in our DFT code (PAW, 480 eV, dipole correction) relaxed up to 6 Å on each side of the interface, and the same atoms of each slab alone, for up to three pairs of endings. The values are those of the pair with the highest work of separation less the cost of its two cuts, which is the potential's less what the bare slabs gain in DFT. Band edges are those of the unstrained bulk crystals in HSE06, plus any spin–orbit shift from r²SCAN in VASP, lined up by the atoms' potentials in each slab's middle, and followed to the interface along any field there.", "check_against_measurements": {"summary": "The valence offsets were compared with published measurements on 103 pairs, whatever face was measured, and the conduction offsets on 40, many of them derived from measured gaps. They were 0.91 and 0.93 eV off (root mean square). Half of the valence offsets were within 0.38 eV, but 19 missed by over 1 eV, and the worst by 3.9 eV. Sorted afterwards, those with a face that is said to be made neutral by a partly filled plane, or with a warning of a field, did no better than predicting no change, and those with a gap of over 6 eV were about 1.2 eV off. The work and the dipole are unchecked. About a fifth of the library was added after this comparison: most of its magnets, ordered alloys and semimetals, every crystal of over 24 atoms, and those with Pr, Nd or a noble gas.", "properties": {"valence offset": {"bar": "missed, with a mean error in a change of 0.92 eV, against a bar of 0.35 and 1.76 for predicting no change", "least_change_taken_as_resolved": "0.95 eV"}, "conduction offset": {"bar": "missed, with a mean error in a change of 0.70 eV, against a bar of 0.35 and 1.42 for predicting no change", "least_change_taken_as_resolved": "0.95 eV"}}}, "warnings": ["Spin–orbit coupling may close or invert Cu₂CdSnTe₄'s gap, which these edges don't allow for, so they may be out by a few tenths of an eV.", "Nothing tests how far the two crystals would react in time, or whether this interface could be grown. Other faces, endings or oxygen contents can give very different values."], "caution": "Some of these results are doubtful; see the notes after them.", "substrate": {"formula": "Cu2CdSnTe4", "space_group": "I-42m", "lattice_lengths_A": [6.214, 6.214, 12.35], "face": "(001)", "cells_in_the_ending": 1, "outer_planes_before_relaxing": "Cu, Te₂ at 1.3 Å (the cut goes through a plane of Cu₂, and leaves it partly filled, with Cu)", "on_the_relaxed_bare_face": "each element's outermost atom lies at a depth of 0.0 Å for Te, 0.0 Å for Cu, 1.7 Å for Cd and 1.8 Å for Sn", "hse06_gap_eV": 0.51, "r2scan_rvv10_gap_without_spin_orbit_coupling_eV": 0.17, "spin_orbit_coupling_included": true, "bare_ionisation_energy_eV": 4.87, "bare_electron_affinity_eV": 4.36}, "film": {"formula": "AlAs", "space_group": "F-43m", "lattice_lengths_A": [5.667, 5.667, 5.667], "face": "(100)", "cells_in_the_ending": 2, "outer_planes_before_relaxing": "Al, As₂ at 1.4 Å, Al₂ at 2.8 Å", "on_the_relaxed_bare_face": "each element's outermost atom lies at a depth of 0.0 Å for As and 0.0 Å for Al", "note": "The lattice lengths are the unstrained crystal's, and the bare levels the strained film's.", "hse06_gap_eV": 1.98, "r2scan_rvv10_gap_without_spin_orbit_coupling_eV": 1.76, "spin_orbit_coupling_included": true, "bare_ionisation_energy_eV": 5.57, "bare_electron_affinity_eV": 3.59}, "fit": "10 cells of AlAs(100) on 4 of Cu₂CdSnTe₄(001), with [02-1] along [100], in 154.4 Å² and 268 atoms; the film is strained by −1.9% and −1.9% in the plane and +1.9% along its normal", "values": {"valence_offset_eV": -0.1, "conduction_offset_eV": 1.37, "work_of_separation_J_per_m2": 0.62, "shortest_distance_across_A": 2.36, "interface_dipole_eV": 0.61, "alignment": "between types I and II, as the two valence edges are nearly level"}, "standard_errors": {}, "definitions": {"valence_offset_eV": "The film's valence edge less the substrate's.", "conduction_offset_eV": "The film's conduction edge less the substrate's.", "work_of_separation_J_per_m2": "The energy to part the interface into two relaxed slabs, with the film still strained.", "shortest_distance_across_A": "The shortest distance between an atom of the substrate and one of the film.", "interface_dipole_eV": "How far joining raises the film's levels against the substrate's, from where a common vacuum level puts them."}, "search": ["the learned potential PET-MAD, with D3's dispersion, relaxed 64 placings of 2 pairs of endings, and has a work of separation of 0.68 J/m² for this one", "Cu₂CdSnTe₄ ends, before relaxing and in one cell of its face, in Cu, Te₂ at 1.3 Å (the cut goes through a plane of Cu₂, and leaves it partly filled, with Cu)", "AlAs(100) is made neutral by a partly filled outer plane, and ends, before relaxing and in 2 cells of its face, in Al, As₂ at 1.4 Å, Al₂ at 2.8 Å"], "other_endings": ["in the same DFT with AlAs ending in As, Al₂ at 1.4 Å, As₂ at 2.8 Å, which ranks 0.56 J/m² behind: valence offset −1.28 eV, conduction offset +0.19 eV, dipole +0.49 eV and work of separation 0.37 J/m², with a bare ionisation energy of 6.64 eV for AlAs and As–Cu nearest across (its joined cell's furthest atom, of As, moved 1.15 Å; less sure, for states deep in a bare slab's gap and a rearranged bare slab)"], "bonding": "shortest distance across 2.36 Å (As–Cu, the film's atom first); contacts within 1.17 times their covalent radii and 0.7 Å of both atoms' shortest: As–Cu 2.6 per nm² at 2.36–2.40 Å, Al–Cu 1.9 per nm² at 2.58–2.62 Å, Al–Te 3.2 per nm² at 2.65–2.84 Å", "structure": {"cell_A": [[12.427, 0.0, 0.0], [0.0, 12.427, 0.0], [0.0, 0.0, 56.0]], "symbols": "Cu Te Te Cd Sn Te Te Cu Cu Te Te Cd Sn Te Te Cu Cu Te Te Cd Sn Te Te Cu Cu Te Te Cd Sn Te Te Cu Cu Te Te Cd Sn Te Te Cu Cu Te Te Cd Sn Te Te Cu Cu Te Te Cd Sn Te Te Cu Cu Te Te Cd Sn Te Te Cu Cu Te Te Cd Sn Te Te Cu Cu Te Te Cd Sn Te Te Cu Cu Te Te Cd Sn Te Te Cu Cu Te Te Cd Sn Te Te Cu Cu Te Te Cd Sn Te Te Cu Cu Te Te Cd Sn Te Te Cu Cu Te Te Cd Sn Te Te Cu Cu Te Te Cd Sn Te Te Cu Al As As Al Al As As Al Al As As Al Al As As Al Al As As Al Al As As Al Al As As Al Al As As Al Al As As Al Al As As Al Al As As Al Al As As Al Al As As Al Al As As Al Al As As Al Al As As Al Al As As Al Al As As Al Al As As Al Al As As Al Al As As Al Al As As Al Al As As Al Al As As Al Al As As Al Al As As Al Al As As Al Al As As Al Al As As Al Al As As Al Al As As Al Al As As Al Al As As Al Al As As Al Al As As Al", "substrate_atoms": 128, "positions_from_the_learned_potential_A": [[3.11, 0.03, 6.76], [4.88, 1.68, 6.76], [1.37, 4.56, 6.76], [3.1, 3.1, 8.47], [12.42, 12.42, 8.54], [1.55, 1.54, 10.28], [4.66, 4.67, 10.27], [0.0, 3.11, 11.6], [3.11, 0.0, 11.6], [1.57, 4.65, 12.94], [4.65, 1.57, 12.94], [0.0, 0.0, 14.69], [3.11, 3.11, 14.69], [4.65, 4.65, 16.44], [1.57, 1.57, 16.44], [3.11, 0.0, 17.78], [0.0, 3.11, 17.78], [4.67, 1.54, 19.11], [1.54, 4.67, 19.11], [3.11, 3.11, 20.86], [0.0, 0.0, 20.86], [1.54, 1.54, 22.62], [4.67, 4.67, 22.62], [0.0, 3.11, 23.95], [3.11, 0.0, 23.95], [1.57, 4.67, 25.29], [4.63, 1.58, 25.25], [12.29, 0.01, 27.07], [2.99, 3.0, 27.06], [4.59, 4.33, 28.9], [0.94, 2.05, 28.75], [11.81, 4.0, 28.49], [3.11, 6.24, 6.76], [4.88, 7.89, 6.76], [1.37, 10.78, 6.76], [3.1, 9.31, 8.47], [12.42, 6.21, 8.54], [1.55, 7.75, 10.28], [4.66, 10.88, 10.27], [0.0, 9.32, 11.6], [3.11, 6.21, 11.6], [1.57, 10.86, 12.94], [4.65, 7.78, 12.94], [0.0, 6.21, 14.69], [3.11, 9.32, 14.69], [4.65, 10.86, 16.44], [1.57, 7.78, 16.44], [3.11, 6.21, 17.78], [0.0, 9.32, 17.78], [4.67, 7.75, 19.11], [1.54, 10.89, 19.11], [3.11, 9.32, 20.86], [0.0, 6.21, 20.86], [1.54, 7.75, 22.62], [4.67, 10.89, 22.62], [0.0, 9.32, 23.95], [3.11, 6.21, 23.95], [1.53, 10.89, 25.32], [4.66, 7.78, 25.26], [0.18, 6.39, 27.02], [3.36, 9.59, 26.98], [4.32, 11.59, 28.64], [2.38, 7.64, 28.71], [12.4, 8.43, 29.6], [9.33, 0.03, 6.76], [11.1, 1.68, 6.76], [7.58, 4.56, 6.76], [9.32, 3.1, 8.47], [6.21, 12.42, 8.54], [7.76, 1.54, 10.28], [10.87, 4.67, 10.27], [6.21, 3.11, 11.6], [9.32, 0.0, 11.6], [7.78, 4.65, 12.94], [10.86, 1.57, 12.94], [6.21, 0.0, 14.69], [9.32, 3.11, 14.69], [10.86, 4.65, 16.44], [7.78, 1.57, 16.44], [9.32, 0.0, 17.78], [6.21, 3.11, 17.78], [10.89, 1.54, 19.11], [7.75, 4.67, 19.11], [9.32, 3.11, 20.86], [6.21, 0.0, 20.86], [7.75, 1.54, 22.62], [10.89, 4.67, 22.62], [6.21, 3.11, 23.95], [9.32, 0.0, 23.95], [7.82, 4.6, 25.4], [10.84, 1.54, 25.2], [6.36, 0.1, 26.99], [9.73, 3.27, 27.14], [10.87, 6.27, 29.22], [8.26, 1.31, 28.71], [6.32, 2.68, 29.7], [9.33, 6.24, 6.76], [11.1, 7.89, 6.76], [7.58, 10.78, 6.76], [9.32, 9.31, 8.47], [6.21, 6.21, 8.54], [7.76, 7.75, 10.28], [10.87, 10.88, 10.27], [6.21, 9.32, 11.6], [9.32, 6.21, 11.6], [7.78, 10.86, 12.94], [10.86, 7.78, 12.94], [6.21, 6.21, 14.69], [9.32, 9.32, 14.69], [10.86, 10.86, 16.44], [7.78, 7.78, 16.44], [9.32, 6.21, 17.78], [6.21, 9.32, 17.78], [10.89, 7.75, 19.11], [7.75, 10.89, 19.11], [9.32, 9.32, 20.86], [6.21, 6.21, 20.86], [7.75, 7.75, 22.62], [10.89, 10.89, 22.62], [6.21, 9.32, 23.95], [9.32, 6.21, 23.95], [7.8, 10.83, 25.26], [10.84, 7.8, 25.28], [6.03, 6.01, 27.09], [9.12, 9.15, 27.09], [10.96, 10.46, 28.74], [6.85, 8.33, 28.72], [5.87, 10.35, 30.31], [10.87, 1.91, 49.11], [11.59, 12.17, 49.24], [7.66, 11.53, 49.24], [0.92, 0.67, 47.74], [9.62, 11.85, 47.74], [9.01, 1.29, 46.27], [10.23, 9.98, 46.27], [10.86, 1.91, 44.83], [12.11, 10.6, 44.83], [11.49, 0.04, 43.38], [7.76, 11.23, 43.38], [10.86, 8.12, 41.94], [9.62, 11.85, 41.94], [9.0, 1.28, 40.5], [10.24, 9.98, 40.5], [10.86, 1.91, 39.05], [12.11, 10.6, 39.05], [11.49, 0.04, 37.61], [7.76, 11.23, 37.61], [10.86, 8.13, 36.14], [9.62, 11.85, 36.18], [9.02, 1.26, 34.74], [10.25, 10.03, 34.74], [8.42, 9.38, 33.25], [7.2, 0.59, 33.25], [11.65, 0.21, 31.68], [7.64, 11.15, 31.69], [9.61, 12.02, 30.57], [0.93, 6.88, 49.11], [1.65, 4.71, 49.24], [10.14, 4.07, 49.24], [3.41, 5.64, 47.74], [12.11, 4.4, 47.74], [11.5, 6.26, 46.27], [0.29, 2.53, 46.27], [0.92, 6.88, 44.83], [2.17, 3.15, 44.83], [1.54, 5.01, 43.38], [10.24, 3.77, 43.38], [0.92, 0.66, 41.94], [12.11, 4.39, 41.94], [11.49, 6.25, 40.5], [0.3, 2.53, 40.5], [0.92, 6.88, 39.05], [2.17, 3.15, 39.05], [1.54, 5.01, 37.61], [10.24, 3.77, 37.61], [0.92, 0.67, 36.15], [12.11, 4.38, 36.17], [11.48, 6.23, 34.76], [0.29, 2.52, 34.72], [10.86, 1.91, 33.24], [9.62, 5.61, 33.28], [1.77, 5.11, 31.72], [9.97, 3.66, 31.82], [11.97, 4.67, 31.05], [5.9, 4.39, 49.11], [6.62, 2.23, 49.24], [2.69, 1.59, 49.24], [8.38, 3.15, 47.74], [4.65, 1.91, 47.74], [4.04, 3.78, 46.27], [5.26, 0.04, 46.27], [5.89, 4.39, 44.83], [7.14, 0.66, 44.83], [6.52, 2.53, 43.38], [2.79, 1.28, 43.38], [5.89, 10.6, 41.94], [4.65, 1.91, 41.94], [4.03, 3.77, 40.5], [5.27, 0.04, 40.5], [5.89, 4.39, 39.05], [7.14, 0.66, 39.05], [6.52, 2.53, 37.61], [2.79, 1.28, 37.61], [5.89, 10.61, 36.16], [4.65, 1.91, 36.15], [4.01, 3.76, 34.69], [5.28, 0.04, 34.7], [3.37, 11.86, 33.25], [2.1, 3.17, 33.21], [6.94, 2.71, 31.97], [2.57, 1.2, 31.74], [4.72, 1.99, 31.84], [8.38, 9.36, 49.11], [9.11, 7.2, 49.24], [5.17, 6.56, 49.24], [10.87, 8.12, 47.74], [7.14, 6.88, 47.74], [6.53, 8.75, 46.27], [7.74, 5.01, 46.27], [8.38, 9.36, 44.83], [9.62, 5.63, 44.83], [9.0, 7.5, 43.38], [5.27, 6.25, 43.38], [8.38, 3.15, 41.94], [7.14, 6.88, 41.94], [6.52, 8.74, 40.5], [7.76, 5.01, 40.5], [8.38, 9.36, 39.05], [9.62, 5.63, 39.05], [9.0, 7.5, 37.61], [5.27, 6.25, 37.61], [8.38, 3.13, 36.16], [7.14, 6.91, 36.18], [6.53, 8.76, 34.72], [7.78, 5.04, 34.79], [5.92, 4.53, 33.32], [4.67, 8.04, 33.3], [9.33, 7.59, 31.89], [5.1, 6.2, 31.74], [7.17, 7.19, 31.11], [3.41, 11.85, 49.11], [4.13, 9.68, 49.24], [0.2, 9.04, 49.24], [5.9, 10.61, 47.74], [2.17, 9.37, 47.74], [1.56, 11.23, 46.27], [2.77, 7.5, 46.27], [3.41, 11.85, 44.83], [4.65, 8.12, 44.83], [4.03, 9.98, 43.38], [0.3, 8.74, 43.38], [3.41, 5.63, 41.94], [2.17, 9.36, 41.94], [1.54, 11.23, 40.5], [2.79, 7.5, 40.5], [3.41, 11.85, 39.05], [4.65, 8.12, 39.05], [4.03, 9.98, 37.61], [0.3, 8.74, 37.61], [3.41, 5.62, 36.17], [2.16, 9.37, 36.15], [1.51, 11.23, 34.7], [2.78, 7.48, 34.75], [0.93, 6.79, 33.29], [12.03, 10.75, 33.21], [4.13, 9.95, 31.88], [0.02, 8.68, 31.98], [2.14, 8.98, 31.02]], "relaxed_positions_A": [[3.11, 0.03, 6.76], [4.88, 1.68, 6.76], [1.37, 4.56, 6.76], [3.1, 3.1, 8.47], [12.42, 12.42, 8.54], [1.55, 1.54, 10.28], [4.66, 4.67, 10.27], [0.0, 3.11, 11.6], [3.11, 0.0, 11.6], [1.57, 4.65, 12.94], [4.65, 1.57, 12.94], [0.0, 0.0, 14.69], [3.11, 3.11, 14.69], [4.65, 4.65, 16.44], [1.57, 1.57, 16.44], [3.11, 0.0, 17.78], [0.0, 3.11, 17.78], [4.67, 1.54, 19.11], [1.54, 4.67, 19.11], [3.11, 3.11, 20.86], [0.0, 0.0, 20.86], [1.54, 1.54, 22.62], [4.67, 4.67, 22.62], [0.0, 3.11, 23.95], [3.11, 0.0, 23.95], [1.58, 4.66, 25.27], [4.62, 1.59, 25.25], [12.31, 0.06, 27.04], [2.99, 3.01, 27.07], [4.62, 4.32, 28.92], [0.91, 2.09, 28.77], [11.82, 4.08, 28.44], [3.11, 6.24, 6.76], [4.88, 7.89, 6.76], [1.37, 10.78, 6.76], [3.1, 9.31, 8.47], [12.42, 6.21, 8.54], [1.55, 7.75, 10.28], [4.66, 10.88, 10.27], [0.0, 9.32, 11.6], [3.11, 6.21, 11.6], [1.57, 10.86, 12.94], [4.65, 7.78, 12.94], [0.0, 6.21, 14.69], [3.11, 9.32, 14.69], [4.65, 10.86, 16.44], [1.57, 7.78, 16.44], [3.11, 6.21, 17.78], [0.0, 9.32, 17.78], [4.67, 7.75, 19.11], [1.54, 10.89, 19.11], [3.11, 9.32, 20.86], [0.0, 6.21, 20.86], [1.54, 7.75, 22.62], [4.67, 10.89, 22.62], [0.0, 9.32, 23.95], [3.11, 6.21, 23.95], [1.53, 10.9, 25.33], [4.68, 7.77, 25.26], [0.15, 6.36, 26.97], [3.37, 9.6, 26.97], [4.32, 11.62, 28.64], [2.33, 7.65, 28.67], [12.4, 8.48, 29.63], [9.33, 0.03, 6.76], [11.1, 1.68, 6.76], [7.58, 4.56, 6.76], [9.32, 3.1, 8.47], [6.21, 12.42, 8.54], [7.76, 1.54, 10.28], [10.87, 4.67, 10.27], [6.21, 3.11, 11.6], [9.32, 0.0, 11.6], [7.78, 4.65, 12.94], [10.86, 1.57, 12.94], [6.21, 0.0, 14.69], [9.32, 3.11, 14.69], [10.86, 4.65, 16.44], [7.78, 1.57, 16.44], [9.32, 0.0, 17.78], [6.21, 3.11, 17.78], [10.89, 1.54, 19.11], [7.75, 4.67, 19.11], [9.32, 3.11, 20.86], [6.21, 0.0, 20.86], [7.75, 1.54, 22.62], [10.89, 4.67, 22.62], [6.21, 3.11, 23.95], [9.32, 0.0, 23.95], [7.84, 4.59, 25.39], [10.84, 1.55, 25.18], [6.37, 0.11, 26.96], [9.74, 3.27, 27.14], [10.92, 6.35, 29.23], [8.26, 1.3, 28.69], [6.35, 2.67, 29.71], [9.33, 6.24, 6.76], [11.1, 7.89, 6.76], [7.58, 10.78, 6.76], [9.32, 9.31, 8.47], [6.21, 6.21, 8.54], [7.76, 7.75, 10.28], [10.87, 10.88, 10.27], [6.21, 9.32, 11.6], [9.32, 6.21, 11.6], [7.78, 10.86, 12.94], [10.86, 7.78, 12.94], [6.21, 6.21, 14.69], [9.32, 9.32, 14.69], [10.86, 10.86, 16.44], [7.78, 7.78, 16.44], [9.32, 6.21, 17.78], [6.21, 9.32, 17.78], [10.89, 7.75, 19.11], [7.75, 10.89, 19.11], [9.32, 9.32, 20.86], [6.21, 6.21, 20.86], [7.75, 7.75, 22.62], [10.89, 10.89, 22.62], [6.21, 9.32, 23.95], [9.32, 6.21, 23.95], [7.8, 10.83, 25.25], [10.83, 7.79, 25.27], [6.06, 5.98, 27.08], [9.15, 9.19, 27.09], [10.99, 10.51, 28.75], [6.87, 8.33, 28.7], [5.86, 10.42, 30.33], [10.89, 1.92, 49.15], [11.62, 12.19, 49.28], [7.68, 11.54, 49.28], [0.95, 0.68, 47.78], [9.65, 11.87, 47.78], [9.04, 1.31, 46.3], [10.26, 10.0, 46.31], [10.89, 1.92, 44.87], [12.13, 10.62, 44.87], [11.51, 0.06, 43.42], [7.78, 11.24, 43.42], [10.89, 8.13, 41.98], [9.65, 11.86, 41.98], [9.03, 1.3, 40.53], [10.27, 10.0, 40.53], [10.89, 1.92, 39.09], [12.13, 10.62, 39.09], [11.51, 0.06, 37.65], [7.78, 11.24, 37.65], [10.89, 8.14, 36.19], [9.64, 11.88, 36.22], [9.04, 1.27, 34.76], [10.27, 10.04, 34.78], [8.43, 9.4, 33.32], [7.2, 0.6, 33.3], [11.61, 0.2, 31.7], [7.63, 11.15, 31.74], [9.58, 12.03, 30.56], [0.95, 6.9, 49.15], [1.67, 4.73, 49.28], [10.17, 4.09, 49.28], [3.43, 5.65, 47.78], [12.13, 4.41, 47.78], [11.52, 6.28, 46.3], [0.31, 2.54, 46.31], [0.95, 6.89, 44.87], [2.19, 3.16, 44.87], [1.57, 5.03, 43.42], [10.27, 3.78, 43.42], [0.95, 0.68, 41.98], [12.13, 4.41, 41.98], [11.51, 6.27, 40.53], [0.33, 2.54, 40.53], [0.95, 6.89, 39.09], [2.19, 3.16, 39.09], [1.57, 5.03, 37.65], [10.27, 3.78, 37.65], [0.95, 0.68, 36.19], [12.14, 4.38, 36.21], [11.51, 6.24, 34.8], [0.32, 2.54, 34.74], [10.88, 1.94, 33.27], [9.69, 5.59, 33.31], [1.83, 5.13, 31.75], [10.06, 3.69, 31.8], [12.07, 4.65, 30.98], [5.92, 4.41, 49.15], [6.65, 2.24, 49.28], [2.71, 1.6, 49.28], [8.41, 3.17, 47.78], [4.68, 1.93, 47.78], [4.07, 3.79, 46.3], [5.28, 0.06, 46.31], [5.92, 4.41, 44.87], [7.16, 0.68, 44.87], [6.54, 2.54, 43.42], [2.81, 1.3, 43.42], [5.92, 10.62, 41.98], [4.68, 1.92, 41.98], [4.06, 3.78, 40.53], [5.3, 0.06, 40.53], [5.92, 4.41, 39.09], [7.16, 0.68, 39.09], [6.54, 2.54, 37.65], [2.81, 1.3, 37.65], [5.92, 10.62, 36.2], [4.68, 1.93, 36.19], [4.04, 3.79, 34.74], [5.3, 0.04, 34.74], [3.4, 11.9, 33.3], [2.15, 3.2, 33.25], [6.92, 2.68, 32.0], [2.55, 1.21, 31.77], [4.69, 2.07, 31.59], [8.41, 9.38, 49.15], [9.13, 7.22, 49.28], [5.2, 6.57, 49.28], [10.89, 8.14, 47.78], [7.16, 6.9, 47.78], [6.55, 8.76, 46.3], [7.77, 5.03, 46.31], [8.4, 9.38, 44.87], [9.65, 5.65, 44.87], [9.03, 7.51, 43.42], [5.3, 6.27, 43.42], [8.4, 3.16, 41.98], [7.16, 6.89, 41.98], [6.54, 8.76, 40.53], [7.78, 5.03, 40.53], [8.4, 9.38, 39.09], [9.65, 5.65, 39.09], [9.03, 7.51, 37.65], [5.3, 6.27, 37.65], [8.41, 3.14, 36.2], [7.17, 6.9, 36.21], [6.55, 8.76, 34.76], [7.81, 5.04, 34.79], [5.93, 4.52, 33.35], [4.7, 8.05, 33.33], [9.37, 7.62, 31.96], [5.18, 6.23, 31.75], [7.25, 7.18, 31.06], [3.44, 11.87, 49.15], [4.16, 9.7, 49.28], [0.23, 9.06, 49.28], [5.92, 10.62, 47.78], [2.19, 9.38, 47.78], [1.58, 11.25, 46.3], [2.8, 7.51, 46.31], [3.43, 11.86, 44.87], [4.68, 8.13, 44.87], [4.06, 10.0, 43.42], [0.33, 8.76, 43.42], [3.43, 5.65, 41.98], [2.19, 9.38, 41.98], [1.57, 11.24, 40.53], [2.81, 7.51, 40.53], [3.43, 11.86, 39.09], [4.68, 8.13, 39.09], [4.06, 10.0, 37.65], [0.33, 8.76, 37.65], [3.43, 5.64, 36.21], [2.18, 9.39, 36.19], [1.53, 11.24, 34.73], [2.81, 7.5, 34.77], [0.96, 6.78, 33.33], [12.04, 10.76, 33.24], [4.1, 9.97, 31.89], [0.02, 8.67, 32.02], [2.15, 8.98, 30.96]], "largest_force_eV_per_A": 0.057}, "notes_on_the_results": {"known_limit": "Our DFT code often warns that a k-mesh, which is shifted off Γ, lacks the crystal's symmetry. For 107 bulk crystals with that warning, the HSE06 gaps were within 0.1 eV of VASP's. Its effect on the slabs is untested. ", "warnings": ["Cu₂CdSnTe₄'s bare levels, and so the dipole, are those of its partly filled plane, and may be far from a real surface's. So may the line-up, where the crystals hardly bond.", "AlAs's bare levels, and so the dipole, are those of its partly filled plane, and may be far from a real surface's. So may the line-up, where the crystals hardly bond.", "The joined cell has next to no gap in r²SCAN, so the offsets depend on how the states there are filled.", "The joined cell has rearranged, moving an atom of Cu in Cu₂CdSnTe₄ by 2.0 Å, and another search could end elsewhere.", "Alone, the slab of Cu₂CdSnTe₄ has rearranged, moving an atom of Cu by 1.3 Å. Its bare levels are that slab's, and the work is measured against it.", "Alone, the slab of AlAs has rearranged, moving an atom of Al by 1.4 Å. Its bare levels are that slab's, and the work is measured against it."]}, "run_times": ["structure search with the learned potential PET-MAD and D3 (268 atoms): 769 s on 16 vCPUs (AMD EPYC).", "r²SCAN+rVV10 potentials and edges of a bulk crystal in our DFT code, 2 runs (2 to 8 atoms): 4 to 8 s each on 16 vCPUs (AMD EPYC).", "HSE06 band edges of a bulk crystal in our DFT code, 2 runs (2 to 8 atoms): 6 to 22 s each on 16 vCPUs (AMD EPYC, Intel Xeon).", "r²SCAN+rVV10 relaxation of a slab in our DFT code, 5 runs (128 to 268 atoms): 187 to 2,737 s each on 16 vCPUs (Intel Xeon).", "r²SCAN+rVV10 single point of a slab in our DFT code, 5 runs (128 to 268 atoms): 92 to 1,573 s each on 16 vCPUs (AMD EPYC, Intel Xeon)."]}